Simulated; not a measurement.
{"series": "Pairs of La on a site of Hf with a defect on a site of O in polar Hf0.5Zr0.5O2 with its cations ordered, at the charge -1", "what_changes": "the partner", "about": "These values are gathered from the members' own records, and the series may have further members that aren't given here. A pair of members is compared in the methods that have both. The methods disagree on it if two put it in opposite orders, each by more than any stated margin, and it's otherwise too close to tell if one is within that margin. Signs are counted likewise. A percentage is null where the mean size is within the margin. Agreement between methods doesn't show that they're right.", "quantities": [{"quantity": "the relaxation volume with the Fermi level tied to the valence band's edge, in Å³", "methods_and_checks": ["Plane-wave PAW DFT, from supercells' stresses, with each method on its own lattice. Against measurements, and as a share of their mean size, HSE06 missed the volumes of 12 dopants in Si, Ge, GaAs and diamond by 20% on average, the pressure shifts of 16 levels in Si, Ge, GaAs and InP by 19%, and the traceless dipoles of 6 defects in Si and diamond by 26%, with every clear sign right. Most of those levels' shifts are largely the band's own. No other host was checked, and so no oxide or nitride."], "members": [{"member": "C on a site of O", "HSE06": 16.8, "DD-r²SCAN": 17.1, "r²SCAN": 17.2}, {"member": "F on a site of O", "HSE06": 16.3, "DD-r²SCAN": 16.6, "r²SCAN": 16.6}, {"member": "a vacancy of O", "HSE06": 10.1, "DD-r²SCAN": 10.4, "r²SCAN": 10.4}], "agreement": {"margin": 0.7, "all methods": {"on_each_member's_sign": {"agree": 3, "disagree": 0}, "on_each_pair's_order": {"agree": 2, "disagree": 0, "too_close_to_tell": 1}}, "DD-r²SCAN against HSE06": {"on_each_member's_sign": {"agree": 3, "disagree": 0}, "on_each_pair's_order": {"agree": 2, "disagree": 0, "too_close_to_tell": 1}, "mean_difference": 0.3, "mean_absolute_difference_as_percent_of_the_mean_size": 2.1, "mean_absolute_difference_in_changes_between_members_as_percent_of_their_mean_size": 0.0}, "r²SCAN against HSE06": {"on_each_member's_sign": {"agree": 3, "disagree": 0}, "on_each_pair's_order": {"agree": 2, "disagree": 0, "too_close_to_tell": 1}, "mean_difference": 0.333, "mean_absolute_difference_as_percent_of_the_mean_size": 2.3, "mean_absolute_difference_in_changes_between_members_as_percent_of_their_mean_size": 1.5}}}]}